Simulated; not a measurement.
{"material": "amorphous Si₅₃Mg₃₀Sc₁₇ oxide", "family": "silicate, aluminate and oxynitride glasses", "design": {"Al": 0, "Mg": 30, "Sr": 0, "La": 0, "Y": 0, "Sc": 17, "Ta": 0, "Ti": 0, "nitrogen": 0}, "nominal_atomic_percent": {"Si": 20.27, "Mg": 11.47, "Sc": 6.5, "O": 61.76}, "method": "One small cell of this glass, which a learned potential quenched from the melt. r²SCAN in the DFT code relaxed the atoms without spin, in a cell whose volume the potential had set, and HSE06 was run on the result. A gap lies between a cell's highest filled and lowest empty levels at Γ, so tail and defect states count. The formation energy is from the elements' crystals and O₂ and N₂ molecules, with no correction. The quench is many orders of magnitude faster than any real melt's, and the glass has no hydrogen or pores, so a deposited film may be denser or lighter. This composition may crystallise or unmix when it is really melted.", "check_against_measurements": "None of these values has been checked against measurements.", "atoms_in_the_cell": {"Mg": 9, "O": 50, "Sc": 6, "Si": 16}, "shows_crystalline_order": false, "formation_energy_ev_per_atom": -3.069, "r2scan_gap_ev": 4.222, "hse06_gap_ev": 5.567, "relaxation": {"converged": true, "steps": 6, "energy_change_ev": -0.073, "largest_force_left_ev_per_angstrom": 0.057}, "structure_from_the_learned_potential": {"cubic_cell_side_angstrom": 10.161, "positions_angstrom": {"Mg": [[2.561, 7.128, 5.441], [0.09, 0.899, 3.262], [9.549, 8.328, 9.901], [4.603, 5.952, 1.1], [5.475, 6.269, 5.679], [7.474, 5.405, 9.843], [8.721, 5.182, 6.151], [1.763, 4.155, 1.145], [7.436, 0.242, 8.626]], "O": [[6.893, 2.57, 4.132], [5.661, 4.395, 0.409], [0.104, 5.053, 2.292], [8.117, 3.894, 1.061], [8.108, 5.813, 7.946], [2.646, 5.865, 0.48], [9.577, 7.534, 2.817], [5.566, 7.803, 4.377], [6.796, 4.832, 5.429], [8.045, 1.714, 9.71], [5.47, 0.234, 7.553], [5.999, 9.423, 9.906], [2.966, 8.336, 3.845], [4.837, 5.0, 2.898], [5.709, 2.67, 6.608], [0.086, 10.039, 0.372], [3.704, 5.47, 5.228], [1.576, 7.985, 1.55], [1.435, 9.973, 7.529], [8.356, 3.085, 6.38], [8.647, 1.568, 2.22], [4.865, 0.045, 3.324], [8.266, 8.488, 8.378], [7.697, 5.877, 2.798], [4.993, 2.289, 9.114], [3.202, 7.976, 7.154], [8.031, 9.726, 4.359], [6.213, 6.876, 0.269], [9.021, 6.533, 0.439], [4.719, 7.997, 1.892], [2.212, 4.341, 3.279], [1.365, 6.623, 3.967], [8.732, 0.567, 7.078], [5.659, 2.13, 1.691], [10.101, 1.354, 5.133], [0.615, 9.308, 3.953], [6.041, 7.335, 7.29], [2.116, 1.325, 9.527], [8.265, 7.412, 5.861], [7.129, 8.877, 2.055], [1.774, 1.1, 2.088], [0.609, 2.31, 7.489], [4.008, 2.849, 4.168], [3.53, 8.231, 9.787], [3.43, 3.043, 1.027], [1.185, 7.706, 9.079], [10.161, 4.637, 5.009], [0.267, 2.599, 0.638], [3.257, 1.751, 7.234], [0.772, 7.807, 6.409]], "Sc": [[3.73, 1.661, 2.648], [7.6, 7.843, 3.842], [9.573, 9.368, 5.704], [6.665, 4.026, 2.532], [6.986, 0.694, 3.062], [4.847, 8.611, 8.345]], "Si": [[1.065, 1.104, 0.594], [0.839, 5.097, 3.781], [2.279, 7.422, 0.189], [9.496, 1.885, 6.516], [1.852, 1.345, 7.929], [8.741, 2.403, 0.784], [6.859, 3.219, 5.627], [9.092, 6.189, 1.99], [1.68, 8.358, 7.615], [4.944, 2.941, 0.41], [1.134, 8.038, 3.125], [7.684, 7.307, 7.438], [4.501, 8.605, 3.415], [6.076, 8.346, 0.927], [3.743, 4.419, 3.978], [4.853, 1.72, 7.6]]}}, "structure_relaxed_by_dft": {"cubic_cell_side_angstrom": 10.161, "positions_angstrom": {"Mg": [[2.559, 7.163, 5.431], [0.097, 0.902, 3.278], [9.555, 8.326, 9.899], [4.625, 5.968, 1.109], [5.479, 6.268, 5.679], [7.448, 5.393, 9.841], [8.719, 5.182, 6.145], [1.772, 4.16, 1.153], [7.435, 0.231, 8.641]], "O": [[6.908, 2.556, 4.133], [5.672, 4.403, 0.421], [0.12, 5.063, 2.269], [8.115, 3.886, 1.083], [8.083, 5.801, 7.94], [2.654, 5.876, 0.508], [9.573, 7.517, 2.792], [5.585, 7.79, 4.365], [6.787, 4.812, 5.415], [8.033, 1.726, 9.698], [5.493, 0.248, 7.578], [6.0, 9.443, 9.916], [2.99, 8.351, 3.854], [4.836, 5.004, 2.9], [5.709, 2.671, 6.611], [0.065, 10.052, 0.362], [3.7, 5.483, 5.225], [1.586, 8.02, 1.546], [1.432, 9.973, 7.548], [8.361, 3.078, 6.388], [8.657, 1.537, 2.199], [4.896, 0.031, 3.294], [8.245, 8.471, 8.391], [7.691, 5.879, 2.77], [4.987, 2.307, 9.128], [3.197, 7.981, 7.161], [8.037, 9.716, 4.336], [6.215, 6.895, 0.233], [9.012, 6.523, 0.418], [4.734, 7.971, 1.897], [2.206, 4.349, 3.281], [1.353, 6.637, 3.967], [8.733, 0.551, 7.082], [5.665, 2.143, 1.705], [10.095, 1.326, 5.151], [0.619, 9.308, 3.947], [6.026, 7.327, 7.302], [2.116, 1.324, 9.529], [8.231, 7.39, 5.861], [7.119, 8.877, 2.053], [1.77, 1.111, 2.079], [0.606, 2.296, 7.494], [4.002, 2.858, 4.166], [3.554, 8.23, 9.804], [3.44, 3.047, 1.057], [1.2, 7.713, 9.089], [10.147, 4.647, 4.981], [0.259, 2.605, 0.617], [3.264, 1.739, 7.235], [0.758, 7.824, 6.424]], "Sc": [[3.733, 1.65, 2.663], [7.604, 7.843, 3.828], [9.574, 9.381, 5.706], [6.668, 4.028, 2.57], [6.999, 0.669, 3.032], [4.855, 8.62, 8.351]], "Si": [[1.056, 1.103, 0.587], [0.833, 5.11, 3.763], [2.298, 7.431, 0.194], [9.488, 1.872, 6.533], [1.854, 1.339, 7.933], [8.732, 2.398, 0.775], [6.867, 3.205, 5.624], [9.083, 6.174, 1.963], [1.684, 8.362, 7.618], [4.949, 2.959, 0.433], [1.098, 8.033, 3.105], [7.668, 7.295, 7.445], [4.514, 8.596, 3.411], [6.068, 8.343, 0.922], [3.739, 4.435, 3.977], [4.856, 1.725, 7.618]]}}, "run_times": ["a learned potential's quench at 7 K/ps in LAMMPS, 4 melts to a run, 4 runs (400 atoms): 4,055 to 4,276 s each on 4 vCPUs (AMD EPYC).", "a learned potential's quench of 6 small cells in LAMMPS (81 atoms): 351 s on 4 vCPUs (AMD EPYC).", "r²SCAN relaxation, 6 runs (76 to 81 atoms): 28 to 47 s each on 16 vCPUs (Intel Xeon).", "r²SCAN single point, 6 runs (76 to 81 atoms): 7 to 19 s each on 16 vCPUs (Intel Xeon).", "HSE06 single point, 6 runs (76 to 81 atoms): 15 to 30 s each on 16 vCPUs (Intel Xeon)."]}